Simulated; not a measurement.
{"series": "Sb clusters on bare Ge(100), with buckled dimers (p(2×2))", "what_changes": "the number of atoms", "about": "These values are gathered from the members' own records, and the series may have further members that aren't given here. A pair of members is compared in the methods that have both. The methods disagree on it if two put it in opposite orders, each by more than any stated margin, and it's otherwise too close to tell if one is within that margin. Signs are counted likewise. A percentage is null where the mean size is within the margin. Agreement between methods doesn't show that they're right.", "quantities": [{"quantity": "heaped less flat, for the whole cluster (positive if flat is lower), in eV", "methods_and_checks": ["Slab DFT in our DFT code, on the lowest flat and heaped clusters that a search with learned potentials and DFT found. Each semilocal method relaxed those, and any hybrid's or VASP's values are single points. A positive binding is a gain. One that breaks or much stretches a bond of the slab counts as reacted, and is used only where no other was found, or where most clusters react. A cluster is heaped if an atom sits on top of others, or stands over 1.2 Å above one and clearly further from the slab, so an upright one counts. Any other is called flat, and can be tilted, puckered or even three-dimensional. Either may be a saddle. This method missed our own marks against measurements. In r²SCAN+rVV10, dimers' binding on metals had a median error of 47% (0.09 eV; always guessing the measured median gives 34%), too strong in 6 of 14, with the right sign in 10 of 11 changes over 0.1 eV. Lone atoms' binding, nearly all on metals, had a median error of 26% (0.53 eV; always guessing the measured median gives 15%), too strong in 21 of 26, with the right sign in 48 of 62 changes over 0.1 eV. Whether the flat cluster of six is the lower gave the observed wetting in 50 of 59 pairs, and wrongly said 'wets' in 9 and 'does not wet' in 0, while guessing that metals alone are wetted gets 50. No nitride, silica or passivated face was among these. The search can miss a form's lowest cluster, and the slab, its mesh or a sheet's cell can be too small. A search of twice the effort from another seed, on 25 random pairs whose surface mostly stays intact, ended over 0.1 eV lower for 8 of 129 structures and as much higher for 1 (by at most 1.2 eV, or 11% of that one's binding against free atoms). It found 6 forms that the first hadn't, and missed 3. With a denser mesh (and a metal one layer thicker) or a wider sheet, the binding per atom of 12 clusters of four against free atoms moved by at most 0.09 eV (2%). Heaped less flat moved by at most 0.11 eV (10% of its mean size), but for one case whose new search missed the lowest heap, by 2.0 eV."], "members": [{"member": "2 atoms", "note": "Its own record lists doubts.", "r²SCAN+rVV10": 2.76, "PBEsol": 2.56, "HSE06+D3(BJ)": 2.84}, {"member": "3 atoms", "note": "Its own record lists doubts.", "r²SCAN+rVV10": 0.55, "PBEsol": 0.57, "rev-vdW-DF2": 0.46}, {"member": "4 atoms", "note": "Its own record lists doubts.", "r²SCAN+rVV10": 0.34, "PBEsol": 0.33, "rev-vdW-DF2": 0.22, "HSE06+D3(BJ)": 0.42}, {"member": "5 atoms", "note": "Its own record lists doubts.", "r²SCAN+rVV10": 0.12, "PBEsol": 0.15, "rev-vdW-DF2": 0.13}, {"member": "6 atoms", "note": "Its own record lists doubts.", "r²SCAN+rVV10": 0.31, "PBEsol": 0.33, "rev-vdW-DF2": 0.3, "HSE06+D3(BJ)": 0.24}], "agreement": {"margin": 0.05, "all methods": {"on_each_member's_sign": {"agree": 5, "disagree": 0}, "on_each_pair's_order": {"agree": 9, "disagree": 1}}, "PBEsol against r²SCAN+rVV10": {"on_each_member's_sign": {"agree": 5, "disagree": 0}, "on_each_pair's_order": {"agree": 9, "disagree": 0, "too_close_to_tell": 1}, "mean_difference": -0.028, "mean_absolute_difference_as_percent_of_the_mean_size": 6.9, "mean_absolute_difference_in_changes_between_members_as_percent_of_their_mean_size": 8.9}, "rev-vdW-DF2 against r²SCAN+rVV10": {"on_each_member's_sign": {"agree": 4, "disagree": 0}, "on_each_pair's_order": {"agree": 5, "disagree": 0, "too_close_to_tell": 1}, "mean_difference": -0.0525, "mean_absolute_difference_as_percent_of_the_mean_size": 17.4, "mean_absolute_difference_in_changes_between_members_as_percent_of_their_mean_size": 35.6}, "HSE06+D3(BJ) against r²SCAN+rVV10": {"on_each_member's_sign": {"agree": 3, "disagree": 0}, "on_each_pair's_order": {"agree": 2, "disagree": 0, "too_close_to_tell": 1}, "mean_difference": 0.03, "mean_absolute_difference_as_percent_of_the_mean_size": 6.7, "mean_absolute_difference_in_changes_between_members_as_percent_of_their_mean_size": 6.1}}}, {"quantity": "binding of the last atom, against a lone adatom, in eV", "methods_and_checks": ["Slab DFT in our DFT code, on the lowest flat and heaped clusters that a search with learned potentials and DFT found. Each semilocal method relaxed those, and any hybrid's or VASP's values are single points. A positive binding is a gain. One that breaks or much stretches a bond of the slab counts as reacted, and is used only where no other was found, or where most clusters react. A cluster is heaped if an atom sits on top of others, or stands over 1.2 Å above one and clearly further from the slab, so an upright one counts. Any other is called flat, and can be tilted, puckered or even three-dimensional. Either may be a saddle. This method missed our own marks against measurements. In r²SCAN+rVV10, dimers' binding on metals had a median error of 47% (0.09 eV; always guessing the measured median gives 34%), too strong in 6 of 14, with the right sign in 10 of 11 changes over 0.1 eV. Lone atoms' binding, nearly all on metals, had a median error of 26% (0.53 eV; always guessing the measured median gives 15%), too strong in 21 of 26, with the right sign in 48 of 62 changes over 0.1 eV. Whether the flat cluster of six is the lower gave the observed wetting in 50 of 59 pairs, and wrongly said 'wets' in 9 and 'does not wet' in 0, while guessing that metals alone are wetted gets 50. No nitride, silica or passivated face was among these. The search can miss a form's lowest cluster, and the slab, its mesh or a sheet's cell can be too small. A search of twice the effort from another seed, on 25 random pairs whose surface mostly stays intact, ended over 0.1 eV lower for 8 of 129 structures and as much higher for 1 (by at most 1.2 eV, or 11% of that one's binding against free atoms). It found 6 forms that the first hadn't, and missed 3. With a denser mesh (and a metal one layer thicker) or a wider sheet, the binding per atom of 12 clusters of four against free atoms moved by at most 0.09 eV (2%). Heaped less flat moved by at most 0.11 eV (10% of its mean size), but for one case whose new search missed the lowest heap, by 2.0 eV."], "members": [{"member": "2 atoms", "note": "Its own record lists doubts.", "r²SCAN+rVV10": 1.25, "PBEsol": 1.23, "rev-vdW-DF2": 0.75, "HSE06+D3(BJ)": 1.28}, {"member": "3 atoms", "note": "Its own record lists doubts.", "r²SCAN+rVV10": -0.04, "PBEsol": -0.05, "rev-vdW-DF2": -0.05}, {"member": "4 atoms", "note": "Its own record lists doubts.", "r²SCAN+rVV10": 1.1, "PBEsol": 1.12, "rev-vdW-DF2": 0.98}, {"member": "5 atoms", "note": "Its own record lists doubts.", "r²SCAN+rVV10": -0.03, "PBEsol": -0.1, "rev-vdW-DF2": -0.12}, {"member": "6 atoms", "note": "Its own record lists doubts.", "r²SCAN+rVV10": 1.27, "PBEsol": 1.3, "rev-vdW-DF2": 1.05}], "agreement": {"margin": 0.05, "all methods": {"on_each_member's_sign": {"agree": 3, "disagree": 0, "too_close_to_tell": 2}, "on_each_pair's_order": {"agree": 7, "disagree": 1, "too_close_to_tell": 2}}, "PBEsol against r²SCAN+rVV10": {"on_each_member's_sign": {"agree": 3, "disagree": 0, "too_close_to_tell": 2}, "on_each_pair's_order": {"agree": 8, "disagree": 0, "too_close_to_tell": 2}, "mean_difference": -0.01, "mean_absolute_difference_as_percent_of_the_mean_size": 4.1, "mean_absolute_difference_in_changes_between_members_as_percent_of_their_mean_size": 6.2}, "rev-vdW-DF2 against r²SCAN+rVV10": {"on_each_member's_sign": {"agree": 3, "disagree": 0, "too_close_to_tell": 2}, "on_each_pair's_order": {"agree": 7, "disagree": 1, "too_close_to_tell": 2}, "mean_difference": -0.188, "mean_absolute_difference_as_percent_of_the_mean_size": 25.5, "mean_absolute_difference_in_changes_between_members_as_percent_of_their_mean_size": 28.5}}}]}